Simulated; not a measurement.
{"property": "segregation of a dopant, solute or vacancy to a planar fault", "host": "Ti", "host_structure": "hcp", "fault": "top of the slip by 1/3[-1 2 -1 0] on (1 0 -1 0)", "guest": "Sb on a site of Ti", "series": ["Guests on sites of Ti at the top of the slip by 1/3[-1 2 -1 0] on (1 0 -1 0) in hcp Ti"], "definition": "A negative one means that the fault binds the guest. The crystal has slipped by 0.35 of the vector, where its energy is highest, so a negative one lowers the barrier to slip.", "method": "r²SCAN, with plane waves and PAW, in a fixed periodic cell of 144 sites, in which the faults lie 23 Å apart and the guest 11.0 Å from its images. The learned potential PET-MAD, which knows no charge, relaxed 15 starts, with the guest or its neighbours pushed off each site. r²SCAN relaxed every atom, from each ideal site, keeping each start's symmetry, with each atomic plane's centre held sideways. The plane waves faded out smoothly about a cutoff of 360 eV, with Gaussian smearing of 0.2 eV, and energies are taken to zero width. It was relaxed on 3×3×1 k-points, and its energy is on 6×6×2. The DFT code's search for lower electronic states ran on each final structure, on the coarser mesh, and included magnetic ones. PBEsol and RPBE repeated the main sites as single points on r²SCAN's structures, at 330 and 330 eV. The structures were scaled by 0.989 for PBEsol and 1.011 for RPBE, which brings the pure host to that functional's own volume. There is no spin–orbit coupling, and no vibration or temperature. Neighbours are listed out to 3.51 Å, or to 1.22 times the nearest one's distance if that is more.", "known_errors": "These segregation energies haven't been checked against measurements. Wider or longer cells, or denser k-meshes, moved the energies of ten substitutional solutes in nonmagnetic elemental metals by 0.005 eV (5%) on average, and at most by 0.02. Larger cells weren't tried in compounds. A search with three times the starts and no symmetry changed one of 13 cases drawn at random, none of them an interstitial, by over 0.01 eV. That was Ni in TiN, by 0.06, which can leave its site in several directions. A metal's expansion is an estimate, corrected by the finer mesh's stress and a guessed stiffness, and can differ by 0.05 Å from its relaxed structure's.", "doubts": ["Some of these results are doubtful; see the notes after them."], "segregation_energy_on_the_site_nearest_the_fault's_middle_eV": {"PBEsol": 0.096, "RPBE": 0.064}, "lowest_site_near_the_fault": {"height_ang": -1.85, "segregation_energy_eV": {"PBEsol": -0.253, "RPBE": -0.314}}, "clean_fault_r2SCAN": {"energy_mJ_per_m2": 294, "expansion_along_the_normal_ang": 0.18, "volume_for_each_site_ang3": 17.45}, "perfect_crystal_r2SCAN": {"space_group": "P6_3/mmc (194)", "unstrained_cell_to_which_the_indices_refer": {"a_ang": 2.936, "b_ang": 2.936, "c_ang": 4.639, "alpha": 90.0, "beta": 90.0, "gamma": 120.0}, "bulk_modulus_at_fixed_shape_and_sites_GPa": 117}, "structures_r2SCAN": {"about": "The atoms are those nearest the guest, in Å from it, with z along the fault's normal.", "cell_ang": [[5.872, -9.278, 0.0], [5.872, 9.278, 0.0], [0.44, 0.0, 23.067]], "at_a_height_of_-0.81_ang": ["Sb 0.000 0.000 0.000", "Ti 0.458 0.000 2.782", "Ti -2.960 0.000 0.047", "Ti 1.492 2.349 -1.058", "Ti 1.492 -2.349 -1.058", "Ti -1.435 0.000 -2.617", "Ti -1.030 2.343 1.581", "Ti -1.030 -2.343 1.581", "Ti -1.468 2.387 -1.101", "Ti -1.468 -2.387 -1.101", "Ti 1.487 0.000 -2.624", "Ti 3.033 0.000 0.101", "Ti 1.969 2.313 1.679", "Ti 1.969 -2.313 1.679", "Ti -2.534 0.000 2.744", "Ti 0.019 2.347 -3.567", "Ti 0.019 -2.347 -3.567", "Ti 3.419 0.000 2.741", "Ti -0.002 4.620 -0.040", "Ti -0.002 -4.620 -0.040", "Ti 0.449 2.322 4.228", "Ti 0.449 -2.322 4.228", "Ti -3.941 -2.325 1.633", "Ti -3.941 2.325 1.633", "Ti -4.363 -2.314 -1.023", "Ti -4.363 2.314 -1.023", "Ti -4.366 0.000 -2.603", "Ti 4.401 0.000 -2.614", "Ti -2.896 -2.320 -3.554", "Ti -2.896 2.320 -3.554"], "at_the_reference": ["Sb 0.000 0.000 0.000", "Ti 0.001 -2.350 -1.683", "Ti 0.001 2.350 -1.683", "Ti -1.466 -2.355 0.863", "Ti -1.466 2.355 0.863", "Ti 1.467 -2.355 0.862", "Ti 1.467 2.355 0.862", "Ti 1.449 0.000 2.561", "Ti -2.942 0.000 -0.039", "Ti 2.943 0.000 -0.040", "Ti -1.448 0.000 2.562", "Ti -1.494 0.000 -2.549", "Ti 1.495 0.000 -2.549", "Ti -2.982 -2.346 -1.715", "Ti -2.982 2.346 -1.715", "Ti 2.983 -2.348 -1.716", "Ti 2.983 2.348 -1.716", "Ti 0.001 -2.349 3.463", "Ti 0.001 2.349 3.463", "Ti 0.001 4.633 -0.014", "Ti 0.001 -4.633 -0.014", "Ti -1.469 -2.318 -4.220", "Ti -1.469 2.318 -4.220", "Ti 1.470 -2.318 -4.220", "Ti 1.470 2.318 -4.220", "Ti 4.396 -2.317 0.845", "Ti 4.396 2.317 0.845", "Ti -2.922 -2.323 3.404", "Ti -2.922 2.323 3.404", "Ti 2.923 -2.323 3.403"]}, "notes_on_the_results": {"doubts": ["r²SCAN gave the host's atoms moments of up to 0.63 μB, though it isn't a magnet, and magnetised the fault even without a guest. It tends to overstate metals' magnetism."]}, "run_times": ["r²SCAN relaxation of the perfect crystal, in the DFT code (2 atoms): 17 s on 8 vCPUs (AMD EPYC).", "r²SCAN single points of the perfect crystal, in the DFT code (18 atoms): 259 s on 8 vCPUs (AMD EPYC).", "r²SCAN relaxations and single points along a slip, in the DFT code, 2 runs (18 atoms): 1,032 to 3,156 s each on 16 vCPUs (AMD EPYC).", "a search of a guest's sites and forms on the learned potential PET-MAD (144 atoms): 32 s on 16 vCPUs (Intel Xeon).", "r²SCAN runs of the wide cell without a guest, in the DFT code, 2 runs (144 atoms): 185 to 595 s each on 16 vCPUs (AMD EPYC, Intel Xeon 6975P-C).", "r²SCAN relaxation and single point of a guest at one site, in the DFT code, 5 runs (144 atoms): 4,762 to 18,859 s each on 32 vCPUs (AMD EPYC, Intel Xeon).", "PBEsol search for the perfect crystal's volume, in the DFT code (2 atoms): 5 s on 8 vCPUs (AMD EPYC).", "PBEsol single points on r²SCAN's structures, in the DFT code, 3 runs (144 atoms): 1,000 to 1,963 s each on 16 vCPUs (Intel Xeon).", "RPBE search for the perfect crystal's volume, in the DFT code (2 atoms): 7 s on 8 vCPUs (AMD EPYC).", "RPBE single points on r²SCAN's structures, in the DFT code, 3 runs (144 atoms): 1,409 to 3,547 s each on 16 vCPUs (AMD EPYC, Intel Xeon)."]}